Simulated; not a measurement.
{"series": "Ordered monolayers: R–SH → RS* + ½ H₂; bare Ag(111); 5.56 molecules per nm²", "what_changes": "the tail", "about": "These values are gathered from the members' own records, and the series may have further members that aren't given here. A pair of members is compared in the methods that have both. The methods disagree on it if two put it in opposite orders, each by more than any stated margin, and it's otherwise too close to tell if one is within that margin. Signs are counted likewise. A percentage is null where the mean size is within the margin. Agreement between methods doesn't show that they're right.", "quantities": [{"quantity": "the energy of the equation, per molecule, in eV", "methods_and_checks": ["Plane-wave PAW DFT in VASP 6.6.1, at 0 K with no vibrations. rev-vdW-DF2 relaxed the structures, and r²SCAN+rVV10, optB88-vdW and BEEF-vdW are single points on those. These calculations missed our marks against measured monolayers, as their changes of work function are off by 69 to 87%, mostly too negative, and their energies are unchecked. A second, harder search of 55 random layers found a packing over 0.1 eV lower for 3 of them, by up to 0.3 eV (16%). It moved their changes of work function, which depend strongly on the packing, by about 0.14 eV (12%) on average, and by up to 1.6 eV."], "members": [{"member": "R = ethyl", "rev-vdW-DF2": -0.73, "r²SCAN+rVV10": -0.87, "optB88-vdW": -0.8, "BEEF-vdW": -0.3}, {"member": "R = butyl", "rev-vdW-DF2": -0.92, "r²SCAN+rVV10": -1.05, "optB88-vdW": -1.06, "BEEF-vdW": -0.51}, {"member": "R = octyl", "rev-vdW-DF2": -1.27, "r²SCAN+rVV10": -1.41, "optB88-vdW": -1.54, "BEEF-vdW": -0.76}, {"member": "R = 11-aminoundecyl", "rev-vdW-DF2": -1.64, "r²SCAN+rVV10": -1.79, "optB88-vdW": -2.05, "BEEF-vdW": -1.04}, {"member": "R = 11-hydroxyundecyl", "rev-vdW-DF2": -1.65, "r²SCAN+rVV10": -1.8, "optB88-vdW": -2.04, "BEEF-vdW": -1.0}, {"member": "R = undec-10-enyl", "rev-vdW-DF2": -1.42, "r²SCAN+rVV10": -1.6, "optB88-vdW": -1.8, "BEEF-vdW": -0.7}, {"member": "R = undecyl", "rev-vdW-DF2": -1.53, "r²SCAN+rVV10": -1.68, "optB88-vdW": -1.92, "BEEF-vdW": -0.95}, {"member": "R = dodecyl", "rev-vdW-DF2": -1.62, "r²SCAN+rVV10": -1.78, "optB88-vdW": -2.04, "BEEF-vdW": -1.01}, {"member": "R = octadecyl", "rev-vdW-DF2": -2.16, "r²SCAN+rVV10": -2.32, "optB88-vdW": -2.79, "BEEF-vdW": -1.42}], "agreement": {"margin": 0.1, "all methods": {"on_each_member's_sign": {"agree": 9, "disagree": 0}, "on_each_pair's_order": {"agree": 28, "disagree": 0, "too_close_to_tell": 8}}, "r²SCAN+rVV10 against rev-vdW-DF2": {"on_each_member's_sign": {"agree": 9, "disagree": 0}, "on_each_pair's_order": {"agree": 31, "disagree": 0, "too_close_to_tell": 5}, "mean_difference": -0.151, "mean_absolute_difference_as_percent_of_the_mean_size": 10.5, "mean_absolute_difference_in_changes_between_members_as_percent_of_their_mean_size": 3.4}, "optB88-vdW against rev-vdW-DF2": {"on_each_member's_sign": {"agree": 9, "disagree": 0}, "on_each_pair's_order": {"agree": 32, "disagree": 0, "too_close_to_tell": 4}, "mean_difference": -0.344, "mean_absolute_difference_as_percent_of_the_mean_size": 24.0, "mean_absolute_difference_in_changes_between_members_as_percent_of_their_mean_size": 38.1}, "BEEF-vdW against rev-vdW-DF2": {"on_each_member's_sign": {"agree": 9, "disagree": 0}, "on_each_pair's_order": {"agree": 29, "disagree": 0, "too_close_to_tell": 7}, "mean_difference": 0.583, "mean_absolute_difference_as_percent_of_the_mean_size": 40.6, "mean_absolute_difference_in_changes_between_members_as_percent_of_their_mean_size": 28.2}}}, {"quantity": "the change of work function, in eV", "methods_and_checks": ["Plane-wave PAW DFT in VASP 6.6.1, at 0 K with no vibrations. rev-vdW-DF2 relaxed the structures, and r²SCAN+rVV10, optB88-vdW and BEEF-vdW are single points on those. These calculations missed our marks against measured monolayers, as their changes of work function are off by 69 to 87%, mostly too negative, and their energies are unchecked. A second, harder search of 55 random layers found a packing over 0.1 eV lower for 3 of them, by up to 0.3 eV (16%). It moved their changes of work function, which depend strongly on the packing, by about 0.14 eV (12%) on average, and by up to 1.6 eV."], "members": [{"member": "R = ethyl", "rev-vdW-DF2": -0.62, "r²SCAN+rVV10": -0.5, "optB88-vdW": -0.58, "BEEF-vdW": -0.36}, {"member": "R = butyl", "rev-vdW-DF2": -0.96, "r²SCAN+rVV10": -0.86, "optB88-vdW": -0.91, "BEEF-vdW": -0.7}, {"member": "R = octyl", "rev-vdW-DF2": -0.95, "r²SCAN+rVV10": -0.86, "optB88-vdW": -0.9, "BEEF-vdW": -0.69}, {"member": "R = 11-aminoundecyl", "rev-vdW-DF2": -1.28, "r²SCAN+rVV10": -1.2, "optB88-vdW": -1.23, "BEEF-vdW": -1.01}, {"member": "R = 11-hydroxyundecyl", "rev-vdW-DF2": 0.4, "r²SCAN+rVV10": 0.48, "optB88-vdW": 0.45, "BEEF-vdW": 0.64}, {"member": "R = undec-10-enyl", "rev-vdW-DF2": -0.34, "r²SCAN+rVV10": -0.2, "optB88-vdW": -0.3, "BEEF-vdW": -0.1}, {"member": "R = undecyl", "rev-vdW-DF2": -0.94, "r²SCAN+rVV10": -0.85, "optB88-vdW": -0.89, "BEEF-vdW": -0.69}, {"member": "R = dodecyl", "rev-vdW-DF2": -0.94, "r²SCAN+rVV10": -0.85, "optB88-vdW": -0.9, "BEEF-vdW": -0.69}, {"member": "R = octadecyl", "rev-vdW-DF2": -0.94, "r²SCAN+rVV10": -0.85, "optB88-vdW": -0.91, "BEEF-vdW": -0.69}], "agreement": {"margin": 0.3, "all methods": {"on_each_member's_sign": {"agree": 8, "disagree": 0, "too_close_to_tell": 1}, "on_each_pair's_order": {"agree": 25, "disagree": 0, "too_close_to_tell": 11}}, "r²SCAN+rVV10 against rev-vdW-DF2": {"on_each_member's_sign": {"agree": 8, "disagree": 0, "too_close_to_tell": 1}, "on_each_pair's_order": {"agree": 25, "disagree": 0, "too_close_to_tell": 11}, "mean_difference": 0.0978, "mean_absolute_difference_as_percent_of_the_mean_size": 11.9, "mean_absolute_difference_in_changes_between_members_as_percent_of_their_mean_size": 4.1}, "optB88-vdW against rev-vdW-DF2": {"on_each_member's_sign": {"agree": 8, "disagree": 0, "too_close_to_tell": 1}, "on_each_pair's_order": {"agree": 25, "disagree": 0, "too_close_to_tell": 11}, "mean_difference": 0.0444, "mean_absolute_difference_as_percent_of_the_mean_size": 5.4, "mean_absolute_difference_in_changes_between_members_as_percent_of_their_mean_size": 1.5}, "BEEF-vdW against rev-vdW-DF2": {"on_each_member's_sign": {"agree": 8, "disagree": 0, "too_close_to_tell": 1}, "on_each_pair's_order": {"agree": 25, "disagree": 0, "too_close_to_tell": 11}, "mean_difference": 0.253, "mean_absolute_difference_as_percent_of_the_mean_size": 30.9, "mean_absolute_difference_in_changes_between_members_as_percent_of_their_mean_size": 2.3}}}]}